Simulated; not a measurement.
{"property": "nucleation of a metal on a surface: a small cluster, flat against heaped", "metal": "Mn", "atoms": 2, "substrate": "bare TaC(100)", "series": ["Mn clusters on bare TaC(100), by the number of atoms", "Clusters of 2 atoms on bare TaC(100), by the metal", "Clusters of 2 Mn atoms, by the substrate"], "slab": "The slab was cut from the bulk crystal, with 4 atomic layers. The lowest 2 are held at the bulk's places. Its cell has 104 atoms. ", "method": "Plane-wave PAW DFT, with a dipole correction, a 3×3 k-mesh and 0.15 eV of Gaussian smearing, from which the energies are extrapolated to none. r²SCAN+rVV10 (cutoff 510 eV) chose the structures. RPBE (420 eV) and PBEsol (420 eV) relaxed those again wherever they give a value, with no wider search. All are on r²SCAN+rVV10's lattice. In the DFT code each final energy had a search for lower electronic states with collinear spins, which doesn't try every magnetic order. There is no spin–orbit, zero-point or thermal term, and no vibrations were calculated. The free atom is in each method's lowest state, which needn't be the real atom's.", "search": "The learned potentials PET-MAD-S v1.6.0 and PET-OMat-S v1.0.0 (with D3) and a third one relaxed 350 random, grown and altered starts, and any that split or came within 4.3 Å of its periodic image was dropped. r²SCAN+rVV10 at 450 eV on a 2×2 k-mesh shifted off Γ began to relax 8 of their low structures, and went on with 6, of which 2 had the full settings. A potential also chose some of the relaxations' steps, but every structure here ends on DFT's own forces (at most 0.06 eV/Å, or 0.08 in the other relaxed methods).", "definitions": "A cluster is heaped if an atom sits on top of others, or stands over 1.2 Å above one and clearly further from the slab, so an upright one counts. Any other is called flat, and can be tilted, puckered or even three-dimensional. Either may be a saddle. One under which a bond of the slab has parted counts apart, as reacted. Reactions, alloying and defects weren't searched for. But for their difference, the energies are of the lower of flat and heaped, and a positive binding is a gain.", "known_errors": "This method missed our own marks against measurements. In r²SCAN+rVV10, dimers' binding on metals had a median error of 47% (0.09 eV; always guessing the measured median gives 34%), too strong in 6 of 14, with the right sign in 10 of 11 changes over 0.1 eV. Lone atoms' binding, nearly all on metals, had a median error of 26% (0.53 eV; always guessing the measured median gives 15%), too strong in 21 of 26, with the right sign in 48 of 62 changes over 0.1 eV. Whether the flat cluster of six is the lower gave the observed wetting in 50 of 59 pairs, and wrongly said 'wets' in 9 and 'does not wet' in 0, while guessing that metals alone are wetted gets 50. No nitride, silica or passivated face was among these. A search of twice the effort from another seed, on 25 random pairs of this sort, ended over 0.1 eV lower for 8 of 129 structures and as much higher for 1 (by at most 1.2 eV, or 11% of that one's binding against free atoms). It found 6 forms that the first hadn't, and missed 3. With a denser mesh (and a metal one layer thicker) or a wider sheet, the binding per atom of 12 clusters of four against free atoms moved by at most 0.09 eV (2%). Heaped less flat moved by at most 0.11 eV (10% of its mean size), but for one case whose new search missed the lowest heap, by 2.0 eV.", "energies_eV": {"binding per atom, against lone adatoms": {"r²SCAN+rVV10": 0.44, "RPBE": 0.47, "PBEsol": 0.56}, "binding of the last atom, against a lone adatom": {"r²SCAN+rVV10": 0.89, "RPBE": 0.93, "PBEsol": 1.12}, "binding per atom, against free atoms": {"r²SCAN+rVV10": 2.63, "RPBE": 2.16, "PBEsol": 3.16}}, "agreement_on_the_sign": {"binding per atom, against lone adatoms": "all 3 methods agree"}, "forms_not_found": {"heaped": "Of the heaped structures that r²SCAN+rVV10 followed, 2 became flat."}, "structures_in_r²SCAN+rVV10": {"surface_cell_ang": [[11.35, 0.0], [0.0, 11.35]], "flat": {"shape": "a line", "raised_atoms": 0, "distances_between_neighbours_ang": [2.68], "each_atom's_nearest_in_the_slab_ang": ["C 1.99", "C 1.99"], "heights_over_the_clean_slab's_highest_atom_but_H_ang": [1.92, 1.92], "largest_move_of_a_slab_atom_but_H_ang": 0.1, "bader_charge_e": 0.61, "atoms'_Hirshfeld_moments_muB": [4.5, 4.5], "moment_of_the_cell_muB": 8.9, "work_function_eV": 3.81, "binding_within_the_cluster_lifted_off_and_frozen_eV": 0.59, "binding_of_that_frozen_cluster_to_the_slab_eV": 4.68, "distance_to_its_periodic_image_ang": 9.3, "atoms_from_its_middle_ang": ["Mn 1.11 -0.75 0.00", "Mn -1.11 0.75 0.00"], "nearest_slab_atoms_ang": ["C 1.32 -0.88 -1.97", "C -1.32 0.88 -1.97", "Ta 0.92 1.38 -2.03", "Ta -0.92 -1.38 -2.03", "Ta -1.76 3.09 -2.06", "Ta 1.76 -3.09 -2.06", "Ta 3.53 -0.44 -2.06", "Ta -3.53 0.44 -2.06"]}}, "lone_adatom": {"binding_against_the_free_atom_eV": {"r²SCAN+rVV10": 2.19, "RPBE": 1.69, "PBEsol": 2.6}, "in_r²SCAN+rVV10": {"each_atom's_nearest_in_the_slab_ang": ["C 2.02"], "heights_over_the_clean_slab's_highest_atom_but_H_ang": [1.96], "largest_move_of_a_slab_atom_but_H_ang": 0.09, "bader_charge_e": 0.28, "atoms'_Hirshfeld_moments_muB": [4.7], "moment_of_the_cell_muB": 4.1, "work_function_eV": 3.85}}, "free_atom's_unpaired_electrons": {"r²SCAN+rVV10": 5.0, "RPBE": 5.0, "PBEsol": 5.0}, "clean_slab_in_r²SCAN+rVV10": {"work_function_eV": 3.57}, "run_times": ["relaxations with a learned potential, and not DFT, 5 runs (105 to 106 atoms): 1 to 10 s each on one shared H100.", "search for a cluster's structures on the learned potential PET-MAD-S v1.6.0, 2 runs (105 to 106 atoms): 195 to 367 s each on 8 vCPUs (AMD EPYC).", "search for a cluster's structures on the learned potential PET-OMat-S v1.0.0, 2 runs (105 to 106 atoms): 76 to 402 s each on 8 vCPUs (AMD EPYC, Intel Xeon).", "r²SCAN+rVV10 points of a first look at a cluster, in the DFT code, 4 runs (105 to 106 atoms): 16 to 26 s each on one H100.", "r²SCAN+rVV10 points of a first look at a cluster (first steps chosen on PET-MAD-S v1.6.0, corrected to them), in the DFT code, 4 runs (105 to 106 atoms): 25 to 35 s each on one H100.", "r²SCAN+rVV10 points of a first look at a cluster (first steps chosen on PET-OMat-S v1.0.0, corrected to them), in the DFT code, 6 runs (105 to 106 atoms): 23 to 43 s each on one H100.", "r²SCAN+rVV10 points that relax a cluster (first steps chosen on PET-OMat-S v1.0.0, corrected to them), in the DFT code, 3 runs (106 atoms): 19 to 89 s each on one H100.", "r²SCAN+rVV10 points that relax a cluster (first steps chosen on PET-MAD-S v1.6.0, corrected to them), in the DFT code, 4 runs (105 to 106 atoms): 36 to 67 s each on one H100.", "r²SCAN+rVV10 points that relax a cluster, with the search for lower states, in the DFT code (106 atoms): 109 s on one H100.", "r²SCAN+rVV10 points that relax a cluster, with the search for lower states (first steps chosen on PET-OMat-S v1.0.0, corrected to them), in the DFT code, 2 runs (105 to 106 atoms): 69 to 160 s each on one H100.", "RPBE points that relax a cluster, with the search for lower states, in the DFT code (106 atoms): 55 s on one H100.", "PBEsol points that relax a cluster, with the search for lower states, in the DFT code (106 atoms): 53 s on one H100.", "r²SCAN+rVV10 single points of a cluster lifted off its slab, with the search for lower states, in the DFT code (2 atoms): 10 s on one H100.", "r²SCAN+rVV10 relaxation of a clean slab (104 atoms): 1,177 s on 16 vCPUs (AMD EPYC).", "test of whether clusters break a slab's bonds, on the learned potential PET-MAD-S v1.6.0 (108 atoms): 200 s on 4 vCPUs (AMD EPYC).", "test of whether clusters break a slab's bonds, on the learned potential PET-OMat-S v1.0.0 (108 atoms): 190 s on 4 vCPUs (AMD EPYC).", "drawing of a cluster's random starts, 14 runs (105 to 110 atoms): 2 to 5 s each on 4 vCPUs (AMD EPYC, Intel Xeon).", "RPBE relaxation of a clean slab, 2 runs (104 atoms): 43 to 928 s each on 16 vCPUs (AMD EPYC, Intel Xeon).", "RPBE points that relax a cluster, with the search for lower states (first steps chosen on PET-OMat-S v1.0.0, corrected to them), in the DFT code (105 atoms): 44 s on one H100.", "PBEsol relaxation of a clean slab, 2 runs (104 atoms): 40 to 689 s each on 16 vCPUs (AMD EPYC, Intel Xeon).", "PBEsol points that relax a cluster, with the search for lower states (first steps chosen on PET-OMat-S v1.0.0, corrected to them), in the DFT code (105 atoms): 57 s on one H100.", "r²SCAN+rVV10 single point of a clean slab, with the search for lower states, in the DFT code (104 atoms): 1,456 s on 16 vCPUs (AMD EPYC).", "r²SCAN+rVV10 states of a free atom in the DFT code (1 atoms): 39 s on 8 vCPUs (AMD EPYC).", "RPBE single point of a clean slab, with the search for lower states, in the DFT code (104 atoms): 477 s on 16 vCPUs (AMD EPYC).", "RPBE states of a free atom in the DFT code (1 atoms): 13 s on 8 vCPUs (AMD EPYC).", "PBEsol single point of a clean slab, with the search for lower states, in the DFT code (104 atoms): 476 s on 16 vCPUs (AMD EPYC).", "PBEsol states of a free atom in the DFT code (1 atoms): 10 s on 8 vCPUs (AMD EPYC)."]}